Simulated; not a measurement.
{"formula": "RbLu(SeO3)2", "space_group": "P6_3mc", "property": "relaxed structure and formation energy", "method": {"name": "r²SCAN", "program": "dft", "known_error": "On oxides and halides in our tests, it missed measured formation enthalpies by 0.07 eV per atom and volumes by 1% on average. Its competing phases and elements may have used any of our builds. Put on one zero, their energies agreed within 0.13 meV per atom in nine of ten, but about one magnetic run in fifty ended in another state."}, "notes": ["A learned potential took the relaxation's first steps, and DFT finished it. No distortion of lower symmetry was looked for, except any that an order of spins or orbitals brings, so the crystal may be unstable against one.", "The hull is built from a list of measured and predicted phases of these elements, in the same method. Most of those were relaxed by a learned potential and then loosely by DFT, which in a few left the potential's cell as it was.", "A label such as Se1 counts that element's sites, in the structure's order.", "The formation energy is relative to bcc Rb, hcp Lu (ferromagnetic in r²SCAN, unlike the real metal; the moments lower that metal by about 25 meV per Lu atom), trigonal Se and O₂ molecules.", "Our list of phases has no other structure of this formula, so none was compared.", "The gap in r²SCAN is typically 20 to 30% too narrow, by our tests."], "values": {"formation_energy_eV_per_atom": -1.908, "energy_above_hull_meV_per_atom": 0, "cohesive_energy_eV_per_atom": 4.63, "band_gap_eV": 5.19, "gap_is_direct": false, "least_direct_gap_eV": 5.28, "density_g_per_cm3": 4.82, "volume_Å3_per_atom": 17.74, "magnetic_order": "none", "dimensions_of_bonding": 3, "is_polar": true, "nearest_neighbours_Å": {"Se–O": 1.69, "Lu–O": 2.18, "Rb–O": 3.07}, "neighbours": {"Rb": "9 O (6 at 3.07 and 3 at 3.15 Å)", "Lu": "6 O (3 at 2.18 and 3 at 2.22 Å) [LuO₆ octahedron]", "Se1": "3 O at 1.71 Å [SeO₃ trigonal pyramid]", "Se2": "3 O at 1.69 Å [SeO₃ trigonal pyramid]", "O1": "1 Se at 1.71 Å, 1 Lu at 2.22 Å and 2 Rb at 3.07 Å", "O2": "1 Se at 1.69 Å, 1 Lu at 2.18 Å and 1 Rb at 3.15 Å"}, "shortest_distances_of_other_pairs_Å": {"Rb–Lu": 3.81}, "lowest_mixture_of_other_formulas": [{"formula": "Lu2(SeO3)3", "space_group": "P-1", "share_of_atoms": 0.7, "formation_energy_eV_per_atom": -2.002, "structure_is_by_analogy": true}, {"formula": "Rb2SeO3", "space_group": "C2/m", "share_of_atoms": 0.3, "formation_energy_eV_per_atom": -1.58, "structure_is_by_analogy": true}], "energy_above_that_mixture_meV_per_atom": -33}, "structure": {"cell": {"a": 5.765, "c": 12.327}, "sites": [["Rb", "2b", "1/3", "2/3", 0], ["Lu", "2b", "1/3", "2/3", 0.3094], ["Se", "2a", 0, 0, 0.3512], ["Se", "2b", "1/3", "2/3", 0.65], ["O", "6c", 0.1523, 0.8477, 0.4142], ["O", "6c", 0.4862, 0.5138, 0.7096]], "relaxed_in": "r²SCAN", "before_relaxation": {"source": "a guess, made by putting other elements into another crystal's structure, and relaxing or resizing it with learned potentials", "space_group": "P6_3mc", "cell": {"a": 5.754, "c": 12.455}, "sites": [["Rb", "2b", "1/3", "2/3", 0], ["Lu", "2b", "1/3", "2/3", 0.3084], ["Se", "2a", 0, 0, 0.3501], ["Se", "2b", "1/3", "2/3", 0.6502], ["O", "6c", 0.1527, 0.8473, 0.4121], ["O", "6c", 0.4867, 0.5133, 0.7091]]}}, "notes_on_the_results": {"notes": ["Through its 6 O, Lu shares corners with 6 Se. Through its 3 O, each Se shares corners with 3 Lu. That count leaves out Rb.", "The relaxed crystal is itself among the listed phases, one built by analogy with a form of RbScSe₂O₆.", "No moments survive from a start with parallel spins.", "The band gap is indirect, from Γ to a point near k = (0.38, 0, 0). The least direct gap lies at a point near k = (0.23, 0, 0). Here k is in the reciprocal axes of the conventional cell."]}, "run_times": {"relaxation_and_ground_state": ["The learned potential PET-MAD, first guess at the structure, which DFT may not use (20 atoms): 12 s on 4 vCPUs (AMD EPYC).", "r²SCAN single point, 2 runs (20 atoms): 32 s (147 k-points) and 36 s (32 k-points, spin-polarised) on 4 vCPUs (Intel Xeon).", "r²SCAN relaxation (20 atoms, 32 k-points, 6 steps): 25 s on 4 vCPUs (Intel Xeon).", "r²SCAN single point with band energies (20 atoms, 32 k-points, bands at 40 k-points): 19 s on 16 vCPUs (Intel Xeon).", "r²SCAN single point with band energies, 2 runs (20 atoms, 32 k-points): 38 s (bands at 20 k-points) and 45 s (bands at 24 k-points) on 4 vCPUs (Intel Xeon).", "Together these used 18 vCPU-minutes."]}}